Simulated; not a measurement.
{"formula": "Rb2PbNb2O7", "space_group": "Imm2", "property": "band gap", "method": {"name": "HSE06, without phonons or spin–orbit coupling, but for the values that name the coupling", "program": "dft", "known_error": "In our tests on 25 oxides of early transition metals to which it gave 2 to 4 eV, HSE06 missed the measured gap, mostly an edge of absorption, by 0.4 eV on average, and was usually too wide."}, "notes": ["HSE06's band edges were sought on its k-mesh, at points where the ground state's bands lie at or near their edges, and where its own levels pointed to a narrower gap. So a place that symmetry doesn't fix is usually taken from those bands, and is only rough.", "The change that spin–orbit coupling makes to the gap is from HSE06 made self-consistent with it.", "Coordinates of k are in the reciprocal axes of the conventional cell."], "values": {"band_gap_eV": 3.85, "gap_type": "indirect", "valence_top_at": "zone-boundary point k = (0, 0.5, 0.5)", "conduction_bottom_at": "zone-boundary point k = (0, 1, 0)", "least_direct_gap_eV": 4.45, "least_direct_gap_at": "near k = (0.18, 0.91, 0)", "band_gap_with_spin_orbit_eV": 3.83, "least_direct_gap_with_spin_orbit_eV": 4.37}, "structure": {"cell": {"a": 3.994, "b": 22.369, "c": 4.177}, "sites": [["Rb", "4d", 0, 0.1915, 0], ["Pb", "2a", 0, 0, 0.08], ["Nb", "4d", 0, 0.4055, 0.0221], ["O", "2b", 0, 0.5, 0.9311], ["O", "4d", 0, 0.0861, 0.4599], ["O", "4d", 0, 0.3239, 0.9789], ["O", "4d", 0, 0.4104, 0.4656]], "relaxed_in": "r²SCAN", "starting_structure": "a guess, made by putting other elements into another crystal's structure, and relaxing or resizing it with learned potentials"}, "ground_state": {"method": "r²SCAN", "program": "dft", "energy_above_hull_meV_per_atom": 0, "band_gap_eV": 3.05, "band_gap_with_spin_orbit_eV": 3.03, "magnetic_order": "none"}, "notes_on_the_results": {"notes": ["The remaining notes are on the crystal's structure and ground state.", "The crystal's relaxation began in space group Cm with 12 atoms in the primitive cell, and ended within 0.03 Å of the higher symmetry of space group Imm2."]}, "run_times": {"this_property": ["HSE06 single point with band energies, 2 runs (12 atoms): 16 s (20 k-points, bands at 3 k-points) and 17 s (25 k-points, bands at 8 k-points) on 16 vCPUs (Intel Xeon).", "HSE06+SOC single point with band energies (12 atoms, 20 k-points, bands at 3 k-points): 1.9 min on 16 vCPUs (Intel Xeon).", "Together these used 40 vCPU-minutes."]}}